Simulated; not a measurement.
{"formula": "Sc5ZnIn3", "space_group": "P6_3/mcm", "property": "magnetic ground state among collinear orders", "method": {"name": "r²SCAN", "program": "dft", "known_error": "On metals with no moment on V to Ni or in an f shell in our tests, it told rightly whether a magnet has a net moment or is an antiferromagnet in 4 of 7, gave moments to 7 of 18 that have no magnetic order, and made weak magnets' moments several times too large. Its competing phases and elements may have used any of our builds. Put on one zero, their energies agreed within 0.13 meV per atom in nine of ten, but about one magnetic run in fifty ended in another state."}, "values": {"magnetic_order": "none", "kind_of_order_is_decided_in_this_method": true, "net_moment_μB_per_formula_unit": 0.0}, "structure": {"cell": {"a": 8.628, "c": 6.219}, "sites": [["Sc", "4d", "1/3", "2/3", 0], ["Sc", "6g", 0.2735, 0, 0.25], ["Zn", "2b", 0, 0, 0], ["In", "6g", 0.6196, 0, 0.25]], "relaxed_in": "r²SCAN", "starting_structure": "a guess, made by putting other elements into another crystal's structure, and relaxing or resizing it with learned potentials"}, "ground_state": {"method": "r²SCAN", "program": "dft", "energy_above_hull_meV_per_atom": 9}, "notes_on_the_results": {"notes": ["No lower state came from starting with parallel or opposed spins. The first, coarse run had moments, which died in the relaxation."]}}